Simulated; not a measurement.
{"formula": "Y2GeRuO8", "space_group": "C2", "property": "surface energy and band edges", "of": {"face": "(1 1 -1)", "terminations": ["O, with Y at 0.11 Å beneath it as cut", "YO, with O at 0.44 Å beneath it as cut"]}, "method": {"name": "r²SCAN on a slab", "program": "dft"}, "notes": ["The cut breaks 19.0 Y–O (2.24 to 2.43 Å) and 3.2 Ru–O (2.30 Å) bonds per nm², for the two new faces together.", "The slab's two sides differ, so its energy and stress are their means, and any pair of numbers is in the order of the terminations.", "The slab is bare and stoichiometric. A learned potential (PET-OMat) chose its cut.", "The remaining notes are on the crystal's structure and ground state.", "r²SCAN can choose the wrong magnetic order, or give one to a crystal that really has none."], "caution": "Some of these results are doubtful; see the notes after them.", "structure": {"cell": {"a": 6.92, "b": 11.075, "c": 4.92, "beta": 131.24}, "sites": [["Y", "2a", 0, 0, 0], ["Y", "2b", 0, 0.2653, 0.5], ["Ge", "2a", 0, 0.5118, 0], ["Ru", "2b", 0, 0.724, 0.5], ["O", "4c", 0.1434, 0.8337, 0.4064], ["O", "4c", 0.1571, 0.4247, 0.9], ["O", "4c", 0.2183, 0.5976, 0.4112], ["O", "4c", 0.2259, 0.1712, 0.0533]], "relaxed_in": "r²SCAN", "starting_structure": "a guess, made by putting other elements into another crystal's structure, and relaxing or resizing it with learned potentials", "slab": {"atoms": 120, "thickness_A": 22.4, "surface_cell": {"a": 6.53, "b": 10.03, "gamma": 105.2}}}, "values": {"mean_surface_energy_J_per_m2": null, "ionisation_energy_eV": null, "electron_affinity_eV": null}, "ground_state": {"method": "r²SCAN", "program": "dft", "energy_above_hull_meV_per_atom": 18, "magnetic_order": "antiferromagnetic"}, "notes_on_the_results": {"notes": ["As cut, the slab has an electric field inside, from a polar cut or from charge that passes between its sides, and it wasn't relaxed. Another termination of this face needn't have one. Such a field tilts a slab's levels, and makes its energy depend on its thickness. So its figures are unreliable, and none is given as a value.", "The remaining notes are on the crystal's structure and ground state.", "Without a U, the gap in r²SCAN of a compound with moments on an open d shell can be several times too narrow.", "The ground state leaves out spin–orbit coupling, which is strong on Ru, and can change or remove the moments, and with them the order and any gap."], "on_the_method": {"known_error": "None applies, since it gives no value."}}, "run_times": {"this_property": ["The learned potential PET-OMat, first guess at the structure, which DFT may not use (24 atoms): 9 s on 4 vCPUs (AMD EPYC).", "The learned potential PET-OMat, screening and relaxations of candidate slabs, 7 runs: from 80 s (at most 96 atoms, 1 face) to 9.1 min (at most 96 atoms, 10 faces) on 16 vCPUs, summing to 23 min.", "r²SCAN single point, 23 runs (spin-polarised): from 37 s (24 atoms, 5×5×5 k-mesh) to 20 min (72 atoms, 81 k-points, cell with vacuum) on 16 vCPUs (Intel Xeon), summing to 2.6 h.", "r²SCAN single point, 4 runs (spin-polarised, cell with vacuum): from 9.7 min (120 atoms, 54 k-points) to 28 min (144 atoms, 40 k-points) on 32 vCPUs (Intel Xeon), summing to 79 min.", "r²SCAN relaxation in a fixed cell, 5 runs (spin-polarised, cell with vacuum): from 2.8 min (72 atoms, 20 k-points, 2 steps) to 17 min (72 atoms, 36 k-points, 10 steps) on 16 vCPUs (Intel Xeon), summing to 32 min.", "HSE06 single point with band energies (24 atoms, 24 k-points, bands at 1 k-point, spin-polarised): 77 s on 16 vCPUs (Intel Xeon).", "r²SCAN single point with band energies (24 atoms, 24 k-points, bands at 1 k-point, spin-polarised): 49 s on 4 vCPUs (Intel Xeon).", "r²SCAN single point with band energies (24 atoms, 63 k-points, bands at 1 k-point, spin-polarised): 25 s on 16 vCPUs (Intel Xeon).", "HSE06 single point (48 atoms, 16 k-points, spin-polarised, cell with vacuum): 14 min on 16 vCPUs (Intel Xeon).", "Together these used 102 vCPU-hours.", "These runs were for 7 cuts of its faces together."]}}